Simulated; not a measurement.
{"material": "amorphous Si₉₂Mg₈ oxynitride with 21% N", "family": "silicate, aluminate and oxynitride glasses", "design": {"Al": 0, "Mg": 8, "Sr": 0, "La": 0, "Y": 0, "Sc": 0, "Ta": 0, "Ti": 0, "nitrogen": 21}, "nominal_atomic_percent": {"Si": 33.61, "Mg": 2.92, "O": 50.14, "N": 13.33}, "method": "One small cell of this glass, which a learned potential quenched from the melt. r²SCAN in the DFT code relaxed the atoms without spin, in a cell whose volume the potential had set, and HSE06 was run on the result. A gap lies between a cell's highest filled and lowest empty levels at Γ, so tail and defect states count. The formation energy is from the elements' crystals and O₂ and N₂ molecules, with no correction. The quench is many orders of magnitude faster than any real melt's, and the glass has no hydrogen or pores, so a deposited film may be denser or lighter. This composition may crystallise, unmix or lose nitrogen when it is really melted.", "check_against_measurements": "None of these values has been checked against measurements.", "atoms_in_the_cell": {"Mg": 2, "N": 12, "O": 40, "Si": 28}, "shows_crystalline_order": false, "formation_energy_ev_per_atom": -2.423, "r2scan_gap_ev": 4.119, "hse06_gap_ev": 5.075, "relaxation": {"converged": true, "steps": 5, "energy_change_ev": -0.09, "largest_force_left_ev_per_angstrom": 0.054}, "structure_from_the_learned_potential": {"cubic_cell_side_angstrom": 10.352, "positions_angstrom": {"Mg": [[0.426, 3.088, 2.711], [7.578, 5.49, 9.638]], "N": [[4.363, 2.66, 4.429], [9.057, 6.385, 5.332], [4.112, 3.562, 1.544], [8.41, 3.868, 4.615], [1.845, 5.681, 6.236], [2.973, 6.796, 8.055], [0.608, 4.653, 3.928], [2.139, 1.841, 2.823], [10.259, 7.043, 7.798], [7.925, 7.175, 0.43], [8.906, 6.405, 2.925], [7.999, 8.94, 4.91]], "O": [[4.509, 6.763, 5.731], [7.907, 9.377, 2.222], [0.425, 9.098, 9.487], [0.409, 1.34, 6.962], [8.18, 5.006, 7.455], [4.145, 7.706, 3.383], [8.398, 2.476, 7.086], [7.735, 1.187, 3.992], [6.448, 9.717, 7.344], [5.767, 9.84, 3.661], [5.636, 8.434, 1.416], [4.952, 0.542, 9.2], [4.778, 1.991, 7.054], [3.645, 10.005, 2.316], [4.733, 5.139, 3.622], [1.346, 9.299, 7.04], [2.689, 7.996, 0.107], [6.257, 4.244, 10.041], [2.629, 1.306, 0.487], [2.522, 0.588, 5.349], [7.618, 7.471, 7.23], [6.324, 3.767, 5.996], [4.163, 5.781, 10.217], [1.187, 9.663, 1.562], [0.341, 7.231, 1.037], [10.12, 2.937, 9.111], [2.023, 2.997, 5.381], [4.996, 8.192, 9.079], [1.307, 3.597, 0.894], [0.08, 3.944, 6.676], [3.924, 3.09, 9.362], [9.455, 5.047, 0.356], [9.112, 9.524, 7.4], [7.061, 9.6, 9.962], [4.08, 4.446, 6.755], [2.656, 1.061, 8.062], [6.555, 6.907, 4.082], [9.029, 2.697, 2.262], [6.463, 3.218, 2.812], [1.213, 5.09, 9.075]], "Si": [[1.165, 8.471, 0.434], [1.384, 6.147, 7.841], [0.324, 4.163, 10.024], [4.082, 1.701, 8.487], [8.855, 6.452, 6.978], [4.993, 6.604, 4.196], [7.194, 8.609, 0.901], [8.118, 7.31, 4.239], [5.847, 9.58, 8.876], [1.788, 0.492, 6.823], [3.484, 5.94, 6.65], [4.838, 3.214, 6.032], [7.389, 9.994, 3.676], [9.232, 6.534, 1.249], [3.761, 7.201, 9.498], [1.165, 4.35, 5.474], [2.336, 0.384, 1.822], [9.968, 2.609, 7.507], [4.712, 4.219, 10.332], [0.087, 8.769, 7.935], [2.681, 2.726, 1.292], [4.938, 3.62, 3.081], [2.807, 1.934, 4.453], [9.405, 5.216, 4.103], [7.911, 2.718, 3.385], [7.753, 9.014, 6.667], [4.81, 8.987, 2.674], [7.887, 3.787, 6.265]]}}, "structure_relaxed_by_dft": {"cubic_cell_side_angstrom": 10.352, "positions_angstrom": {"Mg": [[0.397, 3.057, 2.718], [7.599, 5.416, 9.684]], "N": [[4.352, 2.683, 4.434], [9.065, 6.387, 5.322], [4.104, 3.571, 1.549], [8.419, 3.861, 4.623], [1.836, 5.669, 6.237], [2.951, 6.798, 8.053], [0.604, 4.616, 3.927], [2.142, 1.828, 2.837], [10.25, 7.048, 7.8], [7.955, 7.162, 0.405], [8.894, 6.378, 2.917], [8.01, 8.962, 4.901]], "O": [[4.506, 6.774, 5.739], [7.925, 9.338, 2.216], [0.431, 9.082, 9.504], [0.394, 1.355, 6.955], [8.174, 5.024, 7.457], [4.152, 7.719, 3.389], [8.387, 2.489, 7.096], [7.751, 1.201, 3.941], [6.456, 9.733, 7.335], [5.791, 9.858, 3.628], [5.654, 8.414, 1.406], [4.951, 0.542, 9.19], [4.776, 1.992, 7.054], [3.675, 10.005, 2.284], [4.723, 5.156, 3.633], [1.34, 9.316, 7.063], [2.693, 7.997, 0.103], [6.258, 4.191, 10.078], [2.622, 1.297, 0.503], [2.518, 0.591, 5.356], [7.618, 7.485, 7.191], [6.318, 3.779, 6.012], [4.182, 5.775, 10.178], [1.19, 9.651, 1.572], [0.356, 7.216, 1.052], [10.106, 2.941, 9.111], [2.029, 2.99, 5.423], [4.986, 8.2, 9.061], [1.305, 3.566, 0.893], [0.067, 3.945, 6.673], [3.914, 3.092, 9.362], [9.471, 5.032, 0.376], [9.106, 9.527, 7.426], [7.064, 9.572, 9.943], [4.06, 4.452, 6.772], [2.653, 1.069, 8.058], [6.562, 6.922, 4.09], [8.996, 2.767, 2.234], [6.459, 3.255, 2.817], [1.213, 5.076, 9.068]], "Si": [[1.171, 8.456, 0.449], [1.368, 6.136, 7.831], [0.328, 4.153, 10.028], [4.078, 1.704, 8.486], [8.848, 6.457, 6.966], [5.0, 6.622, 4.21], [7.207, 8.585, 0.888], [8.128, 7.314, 4.23], [5.852, 9.585, 8.865], [1.773, 0.508, 6.83], [3.465, 5.953, 6.643], [4.831, 3.233, 6.046], [7.409, 10.007, 3.652], [9.242, 6.526, 1.25], [3.756, 7.204, 9.487], [1.154, 4.338, 5.471], [2.352, 0.367, 1.827], [9.954, 2.623, 7.509], [4.713, 4.214, 10.329], [0.084, 8.77, 7.951], [2.681, 2.716, 1.311], [4.934, 3.644, 3.092], [2.807, 1.947, 4.477], [9.414, 5.215, 4.103], [7.904, 2.747, 3.374], [7.757, 9.027, 6.657], [4.836, 8.982, 2.667], [7.882, 3.796, 6.257]]}}, "run_times": ["a learned potential's quench at 7 K/ps in LAMMPS, 4 melts to a run, 4 runs (398 to 402 atoms): 4,568 to 5,659 s each on 4 vCPUs (AMD EPYC).", "a learned potential's quench of 6 small cells in LAMMPS (77 atoms): 250 s on 4 vCPUs (AMD EPYC).", "r²SCAN relaxation, 6 runs (76 to 82 atoms): 13 to 81 s each on 16 vCPUs (AMD EPYC, Intel Xeon).", "r²SCAN single point, 6 runs (76 to 82 atoms): 5 to 17 s each on 16 vCPUs (AMD EPYC, Intel Xeon).", "HSE06 single point, 6 runs (76 to 82 atoms): 21 to 45 s each on 16 vCPUs (AMD EPYC, Intel Xeon)."]}